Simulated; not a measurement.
{"material": "P2₁/m HfSe₃(001) on Cmce LaOS(201)", "family": "junctions of semiconductors and insulators", "design": {"substrate": "LaOS", "film": "HfSe3", "fit": 1}, "method": "One abrupt interface between two stoichiometric slabs in vacuum, at 0 K, with the film strained to the substrate. Indices are on the axes of each space group's standard setting. Each crystal was relaxed beforehand in r²SCAN+rVV10 in VASP. The learned potential PET-MAD ranked its faces and endings, and with D3 chose the arrangement, and but for magnetic metals and some other magnets set the film's thinning and inner displacements and each slab's far face, which DFT holds as they are. r²SCAN+rVV10 in our DFT code (PAW, 480 eV, dipole correction) relaxed up to 6 Å on each side of the interface, and the same atoms of each slab alone, for up to three pairs of endings. The values are those of the pair with the highest work of separation less the cost of its two cuts, which is the potential's less what the bare slabs gain in DFT. Band edges are those of the unstrained bulk crystals in HSE06, plus any spin–orbit shift from r²SCAN in VASP, lined up by the atoms' potentials in each slab's middle, and followed to the interface along any field there.", "check_against_measurements": {"summary": "The valence offsets were compared with published measurements on 103 pairs, whatever face was measured, and the conduction offsets on 40, many of them derived from measured gaps. They were 0.91 and 0.93 eV off (root mean square). Half of the valence offsets were within 0.38 eV, but 19 missed by over 1 eV, and the worst by 3.9 eV. Sorted afterwards, those with a face that is said to be made neutral by a partly filled plane, or with a warning of a field, did no better than predicting no change, and those with a gap of over 6 eV were about 1.2 eV off. The work and the dipole are unchecked. About a fifth of the library was added after this comparison: most of its magnets, ordered alloys and semimetals, every crystal of over 24 atoms, and those with Pr, Nd or a noble gas.", "properties": {"valence offset": {"bar": "missed, with a mean error in a change of 0.92 eV, against a bar of 0.35 and 1.76 for predicting no change", "least_change_taken_as_resolved": "0.95 eV"}, "conduction offset": {"bar": "missed, with a mean error in a change of 0.70 eV, against a bar of 0.35 and 1.42 for predicting no change", "least_change_taken_as_resolved": "0.95 eV"}}}, "known_limit": "Our DFT code often warns that a k-mesh, which is shifted off Γ, lacks the crystal's symmetry. For 107 bulk crystals with that warning, the HSE06 gaps were within 0.1 eV of VASP's. Its effect on the slabs is untested.", "warnings": ["Nothing tests how far the two crystals would react in time, or whether this interface could be grown. Other faces, endings or oxygen contents can give very different values."], "caution": "Some of these results are doubtful; see the notes after them.", "substrate": {"formula": "LaOS", "space_group": "Cmce", "lattice_lengths_A": [13.189, 5.927, 5.923], "face": "(201)", "cells_in_the_ending": 1, "outer_planes_before_relaxing": "O, LaS at 0.4 Å, LaS at 1.8 Å, O₂ at 2.2 Å (the cut goes through a plane of O₂, and leaves it partly filled, with O)", "on_the_relaxed_bare_face": "each element's outermost atom lies at a depth of 0.0 Å for S, 0.1 Å for O and 0.4 Å for La", "hse06_gap_eV": 2.51, "r2scan_rvv10_gap_without_spin_orbit_coupling_eV": 1.82, "spin_orbit_coupling_included": true, "bare_ionisation_energy_eV": 4.65, "bare_electron_affinity_eV": 2.14}, "film": {"formula": "HfSe3", "space_group": "P2_1/m", "lattice_lengths_A": [5.377, 3.723, 9.495], "face": "(001)", "cells_in_the_ending": 1, "outer_planes_before_relaxing": "Se₂, Hf at 1.6 Å, Se at 2.6 Å", "on_the_relaxed_bare_face": "each element's outermost atom lies at a depth of 0.0 Å for Se and 1.6 Å for Hf", "note": "The lattice lengths are the unstrained crystal's, and the bare levels the strained film's.", "hse06_gap_eV": 0.83, "r2scan_rvv10_gap_without_spin_orbit_coupling_eV": 0.45, "spin_orbit_coupling_included": true, "bare_ionisation_energy_eV": 5.65, "bare_electron_affinity_eV": 4.82}, "fit": "5 cells of HfSe₃(001) on 2 of LaOS(201), with [1-20] along [1-1-2], in 105.1 Å² and 228 atoms; the film is strained by +4.6% and +0.4% in the plane and −0.5% along its normal", "values": {"valence_offset_eV": -0.64, "conduction_offset_eV": -2.33, "work_of_separation_J_per_m2": 0.27, "shortest_distance_across_A": 3.12, "interface_dipole_eV": 0.36, "alignment": "staggered (type II), with the lower conduction edge in HfSe₃ and the higher valence edge in LaOS"}, "standard_errors": {"valence_offset_eV": 0.2, "conduction_offset_eV": 0.2, "interface_dipole_eV": 0.2}, "definitions": {"valence_offset_eV": "The film's valence edge less the substrate's.", "conduction_offset_eV": "The film's conduction edge less the substrate's.", "work_of_separation_J_per_m2": "The energy to part the interface into two relaxed slabs, with the film still strained.", "shortest_distance_across_A": "The shortest distance between an atom of the substrate and one of the film.", "interface_dipole_eV": "How far joining raises the film's levels against the substrate's, from where a common vacuum level puts them.", "standard_errors": "Rough allowances for tied endings, a field in a slab, charge in r²SCAN's bands or a semimetal's gap on the k-mesh. They aren't statistical, and leave out the method's own error."}, "search": ["the learned potential PET-MAD, with D3's dispersion, relaxed 32 placings, and has a work of separation of 0.35 J/m² for this one", "LaOS ends, before relaxing and in one cell of its face, in O, LaS at 0.4 Å, LaS at 1.8 Å, O₂ at 2.2 Å (the cut goes through a plane of O₂, and leaves it partly filled, with O)", "HfSe₃ ends, before relaxing and in one cell of its face, in Se₂, Hf at 1.6 Å, Se at 2.6 Å"], "other_endings": [], "bonding": "shortest distance across 3.12 Å (Se–O, the film's atom first); contacts within 1.17 times their covalent radii and 0.7 Å of both atoms' shortest: Se–La 2.9 per nm² at 3.24–3.73 Å", "structure": {"cell_A": [[2.964, 8.864, 0.0], [-11.855, 0.0, 0.0], [0.0, 0.0, 60.48]], "symbols": "O La S S La O O La S S La O O La S S La O O La S S La O O La S S La O O La S S La O O La S S La O O La S S La O O La S S La O O La S S La O O La S S La O O La S S La O O La S S La O O La S S La O O La S S La O O La S S La O O La S S La O O La S S La O Se Se Hf Se Se Hf Se Se Se Se Hf Se Se Hf Se Se Se Se Hf Se Se Hf Se Se Se Se Hf Se Se Hf Se Se Se Se Hf Se Se Hf Se Se Se Se Hf Se Se Hf Se Se Se Se Hf Se Se Hf Se Se Se Se Hf Se Se Hf Se Se Se Se Hf Se Se Hf Se Se Se Se Hf Se Se Hf Se Se Se Se Hf Se Se Hf Se Se Se Se Hf Se Se Hf Se Se Se Se Hf Se Se Hf Se Se Se Se Hf Se Se Hf Se Se Se Se Hf Se Se Hf Se Se", "substrate_atoms": 108, "positions_from_the_learned_potential_A": [[-4.15, 4.88, 6.66], [-5.64, 3.35, 7.06], [-1.26, 0.84, 6.56], [0.14, 0.54, 8.09], [-3.05, 5.38, 8.45], [-4.3, 3.46, 8.95], [-1.36, 3.62, 8.68], [-2.73, 1.59, 9.11], [-5.14, 7.49, 9.33], [-6.68, 6.52, 10.4], [-5.83, 3.4, 10.73], [-4.35, 1.47, 10.96], [-1.4, 1.61, 11.04], [-2.96, 8.54, 11.31], [-3.7, 5.52, 11.53], [-2.22, 4.49, 12.64], [-2.96, 1.43, 12.87], [-7.44, 8.43, 13.19], [-4.48, 8.43, 13.19], [-5.93, 6.57, 13.5], [-5.19, 3.5, 13.74], [-6.67, 2.51, 14.84], [-2.96, 8.31, 15.08], [-7.38, 6.45, 15.39], [-4.41, 6.45, 15.39], [-2.96, 4.59, 15.71], [-3.7, 1.52, 15.94], [-2.22, 0.53, 17.04], [-5.93, 6.34, 17.28], [-1.51, 4.47, 17.6], [-4.48, 4.47, 17.6], [-5.93, 2.61, 17.91], [-8.15, 8.41, 18.15], [-3.7, 7.42, 19.25], [-2.96, 4.36, 19.48], [-1.45, 2.49, 19.8], [-4.41, 2.49, 19.8], [-2.96, 0.63, 20.11], [-6.67, 6.43, 20.35], [-5.19, 5.41, 21.45], [-5.89, 2.37, 21.69], [-1.56, 0.52, 22.04], [-4.5, 0.48, 21.9], [-3.06, 7.52, 22.33], [-2.23, 4.41, 22.58], [-3.75, 3.44, 23.68], [-3.11, 0.45, 23.87], [-4.51, 7.26, 24.34], [-7.42, 7.46, 24.06], [-6.1, 5.52, 24.52], [-6.04, 1.5, 24.81], [-4.61, 1.17, 26.31], [-2.83, 7.45, 26.03], [-7.35, 5.86, 26.23], [-10.08, 4.88, 6.66], [0.29, 3.35, 7.06], [-7.19, 0.84, 6.56], [-5.79, 0.54, 8.09], [-8.98, 5.38, 8.45], [-10.22, 3.46, 8.95], [-7.29, 3.62, 8.68], [-8.66, 1.59, 9.11], [0.79, 7.49, 9.33], [-0.76, 6.52, 10.4], [0.09, 3.4, 10.73], [-10.28, 1.47, 10.96], [-7.33, 1.61, 11.04], [-8.88, 8.54, 11.31], [-9.63, 5.52, 11.53], [-8.15, 4.49, 12.64], [-8.89, 1.43, 12.87], [-1.51, 8.43, 13.19], [1.45, 8.43, 13.19], [-0.0, 6.57, 13.5], [0.74, 3.5, 13.74], [-0.74, 2.51, 14.84], [-8.89, 8.31, 15.08], [-1.45, 6.45, 15.39], [1.51, 6.45, 15.39], [-8.89, 4.59, 15.71], [-9.63, 1.52, 15.94], [-8.15, 0.53, 17.04], [0.0, 6.34, 17.28], [-7.44, 4.47, 17.6], [1.45, 4.47, 17.6], [-0.0, 2.61, 17.91], [-2.22, 8.41, 18.15], [2.22, 7.42, 19.25], [-8.89, 4.36, 19.48], [-7.38, 2.49, 19.8], [-10.34, 2.49, 19.8], [-8.89, 0.63, 20.11], [-0.74, 6.43, 20.35], [0.73, 5.42, 21.47], [0.03, 2.37, 21.69], [-7.48, 0.54, 22.05], [-10.42, 0.48, 21.89], [-8.99, 7.53, 22.35], [-8.15, 4.42, 22.56], [-9.66, 3.44, 23.65], [-9.02, 0.47, 23.86], [1.44, 7.23, 24.4], [-1.49, 7.42, 24.04], [-0.17, 5.48, 24.58], [-0.17, 1.47, 24.69], [-10.62, 1.31, 26.24], [-8.75, 7.48, 26.06], [-1.43, 5.84, 26.27], [-6.89, 0.11, 53.91], [-3.79, 1.15, 53.92], [0.88, 8.61, 52.3], [-1.77, 7.73, 51.37], [-2.66, 1.52, 50.35], [-5.34, 0.63, 49.42], [-0.65, 8.03, 47.8], [-2.91, 7.42, 47.79], [-2.76, 1.43, 44.55], [-5.02, 0.81, 44.53], [-0.33, 8.21, 42.92], [-3.0, 7.32, 42.0], [-3.89, 1.12, 40.97], [-6.56, 0.23, 40.05], [-1.87, 7.63, 38.43], [1.2, 8.78, 38.42], [-3.98, 1.02, 35.18], [-6.24, 0.4, 35.16], [-1.55, 7.8, 33.55], [1.12, 8.69, 32.61], [-5.11, 0.72, 31.61], [-2.45, 1.62, 30.67], [-3.01, 7.33, 29.25], [-0.03, 8.33, 29.03], [-9.26, 7.2, 53.91], [-6.16, 8.24, 53.92], [-4.45, 6.84, 52.3], [-7.11, 5.95, 51.37], [-5.03, 8.61, 50.35], [-7.71, 7.72, 49.42], [-5.98, 6.26, 47.8], [-8.25, 5.64, 47.79], [-5.13, 8.52, 44.55], [-7.39, 7.9, 44.53], [-5.66, 6.43, 42.92], [-8.33, 5.54, 42.0], [-6.26, 8.21, 40.97], [-8.93, 7.32, 40.05], [-7.2, 5.85, 38.43], [-4.13, 7.01, 38.42], [-6.35, 8.11, 35.18], [-8.61, 7.49, 35.16], [-6.88, 6.03, 33.55], [-4.23, 6.9, 32.62], [-7.47, 7.8, 31.6], [-4.83, 8.71, 30.71], [-8.41, 5.54, 29.15], [-5.21, 6.57, 28.89], [-2.74, 5.43, 53.91], [0.36, 6.47, 53.92], [-9.79, 5.06, 52.3], [-0.59, 4.18, 51.37], [1.49, 6.84, 50.35], [-1.19, 5.95, 49.42], [0.54, 4.49, 47.8], [-1.73, 3.87, 47.79], [1.39, 6.74, 44.55], [-0.87, 6.12, 44.53], [0.86, 4.66, 42.92], [-1.81, 3.77, 42.0], [0.26, 6.43, 40.97], [-2.41, 5.54, 40.05], [-0.68, 4.08, 38.43], [-9.47, 5.24, 38.42], [0.17, 6.34, 35.18], [-2.09, 5.72, 35.16], [-0.36, 4.25, 33.55], [-9.56, 5.13, 32.62], [-0.95, 6.01, 31.6], [1.66, 6.89, 30.68], [-1.96, 3.73, 29.01], [1.23, 4.78, 28.94], [-8.07, 3.66, 53.91], [-4.97, 4.7, 53.92], [-3.26, 3.29, 52.3], [-5.92, 2.41, 51.37], [-3.85, 5.07, 50.35], [-6.52, 4.18, 49.42], [-4.8, 2.71, 47.8], [-7.06, 2.1, 47.79], [-3.95, 4.97, 44.55], [-6.21, 4.35, 44.53], [-4.48, 2.89, 42.92], [-7.15, 2.0, 42.0], [-5.07, 4.66, 40.97], [-7.74, 3.77, 40.05], [-6.02, 2.31, 38.43], [-2.95, 3.47, 38.42], [-5.17, 4.57, 35.18], [-7.43, 3.94, 35.16], [-5.7, 2.48, 33.55], [-3.02, 3.36, 32.63], [-6.29, 4.26, 31.59], [-3.62, 5.1, 30.69], [-7.3, 1.93, 29.0], [-4.2, 3.0, 29.13], [-1.55, 1.88, 53.91], [-10.31, 2.92, 53.92], [-8.6, 1.52, 52.3], [-11.26, 0.64, 51.37], [-9.18, 3.29, 50.35], [-0.0, 2.4, 49.42], [-10.13, 0.94, 47.8], [-0.54, 0.33, 47.79], [-9.28, 3.2, 44.55], [0.31, 2.58, 44.53], [-9.81, 1.12, 42.92], [-0.62, 0.23, 42.0], [-10.41, 2.89, 40.97], [-1.22, 2.0, 40.05], [-11.35, 0.53, 38.43], [-8.28, 1.69, 38.42], [-10.5, 2.79, 35.18], [-0.91, 2.17, 35.16], [-11.03, 0.71, 33.55], [-8.37, 1.61, 32.63], [0.22, 2.49, 31.58], [-8.98, 3.36, 30.66], [-0.73, 0.15, 29.04], [-9.53, 1.19, 29.15]], "relaxed_positions_A": [[-4.15, 4.88, 6.66], [-5.64, 3.35, 7.06], [-1.26, 0.84, 6.56], [0.14, 0.54, 8.09], [-3.05, 5.38, 8.45], [-4.3, 3.46, 8.95], [-1.36, 3.62, 8.68], [-2.73, 1.59, 9.11], [-5.14, 7.49, 9.33], [-6.68, 6.52, 10.4], [-5.83, 3.4, 10.73], [-4.35, 1.47, 10.96], [-1.4, 1.61, 11.04], [-2.96, 8.54, 11.31], [-3.7, 5.52, 11.53], [-2.22, 4.49, 12.64], [-2.96, 1.43, 12.87], [-7.44, 8.43, 13.19], [-4.48, 8.43, 13.19], [-5.93, 6.57, 13.5], [-5.19, 3.5, 13.74], [-6.67, 2.51, 14.84], [-2.96, 8.31, 15.08], [-7.38, 6.45, 15.39], [-4.41, 6.45, 15.39], [-2.96, 4.59, 15.71], [-3.7, 1.52, 15.94], [-2.22, 0.53, 17.04], [-5.93, 6.34, 17.28], [-1.51, 4.47, 17.6], [-4.48, 4.47, 17.6], [-5.93, 2.61, 17.91], [-8.15, 8.41, 18.15], [-3.7, 7.42, 19.25], [-2.96, 4.36, 19.48], [-1.45, 2.49, 19.8], [-4.41, 2.49, 19.8], [-2.96, 0.63, 20.11], [-6.67, 6.43, 20.35], [-5.21, 5.42, 21.46], [-5.89, 2.36, 21.7], [-1.56, 0.52, 22.04], [-4.49, 0.48, 21.92], [-3.05, 7.51, 22.33], [-2.25, 4.39, 22.61], [-3.78, 3.44, 23.71], [-3.08, 0.43, 23.88], [-4.53, 7.25, 24.35], [-7.43, 7.46, 24.08], [-6.12, 5.5, 24.53], [-6.05, 1.5, 24.84], [-4.62, 1.15, 26.35], [-2.82, 7.41, 26.01], [-7.37, 5.86, 26.25], [-10.08, 4.88, 6.66], [0.29, 3.35, 7.06], [-7.19, 0.84, 6.56], [-5.79, 0.54, 8.09], [-8.98, 5.38, 8.45], [-10.22, 3.46, 8.95], [-7.29, 3.62, 8.68], [-8.66, 1.59, 9.11], [0.79, 7.49, 9.33], [-0.76, 6.52, 10.4], [0.09, 3.4, 10.73], [-10.28, 1.47, 10.96], [-7.33, 1.61, 11.04], [-8.88, 8.54, 11.31], [-9.63, 5.52, 11.53], [-8.15, 4.49, 12.64], [-8.89, 1.43, 12.87], [-1.51, 8.43, 13.19], [1.45, 8.43, 13.19], [0.0, 6.57, 13.5], [0.74, 3.5, 13.74], [-0.74, 2.51, 14.84], [-8.89, 8.31, 15.08], [-1.45, 6.45, 15.39], [1.51, 6.45, 15.39], [-8.89, 4.59, 15.71], [-9.63, 1.52, 15.94], [-8.15, 0.53, 17.04], [0.0, 6.34, 17.28], [-7.44, 4.47, 17.6], [1.45, 4.47, 17.6], [0.0, 2.61, 17.91], [-2.22, 8.41, 18.15], [2.22, 7.42, 19.25], [-8.89, 4.36, 19.48], [-7.38, 2.49, 19.8], [-10.34, 2.49, 19.8], [-8.89, 0.63, 20.11], [-0.74, 6.43, 20.35], [0.72, 5.42, 21.47], [0.03, 2.37, 21.69], [-7.48, 0.53, 22.05], [-10.41, 0.48, 21.91], [-8.98, 7.53, 22.35], [-8.16, 4.4, 22.59], [-9.68, 3.45, 23.68], [-8.99, 0.45, 23.87], [1.42, 7.24, 24.41], [-1.49, 7.41, 24.06], [-0.17, 5.47, 24.55], [-0.18, 1.53, 24.73], [-10.63, 1.34, 26.27], [-8.75, 7.5, 26.05], [-1.43, 5.8, 26.28], [-6.86, 0.12, 53.93], [-3.76, 1.16, 53.93], [0.91, 8.62, 52.32], [-1.75, 7.74, 51.39], [-2.63, 1.53, 50.37], [-5.31, 0.64, 49.44], [-0.62, 8.04, 47.82], [-2.88, 7.43, 47.81], [-2.73, 1.44, 44.57], [-4.99, 0.82, 44.55], [-0.3, 8.22, 42.94], [-2.97, 7.33, 42.02], [-3.86, 1.13, 40.99], [-6.53, 0.24, 40.07], [-1.84, 7.64, 38.45], [1.23, 8.79, 38.44], [-3.95, 1.03, 35.2], [-6.22, 0.41, 35.18], [-1.52, 7.81, 33.57], [1.14, 8.7, 32.64], [-5.08, 0.73, 31.63], [-2.42, 1.62, 30.68], [-2.98, 7.34, 29.25], [-0.0, 8.32, 29.07], [-9.23, 7.21, 53.93], [-6.13, 8.25, 53.93], [-4.42, 6.85, 52.32], [-7.08, 5.96, 51.39], [-5.0, 8.62, 50.37], [-7.68, 7.73, 49.44], [-5.95, 6.27, 47.82], [-8.22, 5.66, 47.81], [-5.1, 8.53, 44.57], [-7.37, 7.91, 44.55], [-5.64, 6.44, 42.94], [-8.3, 5.56, 42.02], [-6.23, 8.22, 40.99], [-8.9, 7.33, 40.07], [-7.17, 5.86, 38.45], [-4.11, 7.02, 38.44], [-6.32, 8.12, 35.2], [-8.59, 7.5, 35.18], [-6.86, 6.04, 33.57], [-4.2, 6.92, 32.65], [-7.45, 7.81, 31.62], [-4.79, 8.72, 30.73], [-8.35, 5.56, 29.2], [-5.23, 6.57, 28.98], [-2.71, 5.44, 53.93], [0.39, 6.48, 53.93], [-9.76, 5.08, 52.32], [-0.56, 4.19, 51.39], [1.52, 6.85, 50.37], [-1.16, 5.96, 49.44], [0.57, 4.5, 47.82], [-1.7, 3.88, 47.81], [1.42, 6.76, 44.57], [-0.85, 6.13, 44.55], [0.88, 4.67, 42.94], [-1.78, 3.78, 42.02], [0.29, 6.44, 40.99], [-2.38, 5.56, 40.07], [-0.65, 4.09, 38.45], [-9.44, 5.25, 38.44], [0.2, 6.35, 35.2], [-2.07, 5.73, 35.18], [-0.34, 4.27, 33.57], [-9.54, 5.15, 32.65], [-0.92, 6.03, 31.62], [1.71, 6.91, 30.7], [-1.9, 3.75, 29.06], [1.27, 4.79, 28.98], [-8.05, 3.67, 53.93], [-4.95, 4.71, 53.93], [-3.24, 3.3, 52.32], [-5.9, 2.42, 51.39], [-3.82, 5.08, 50.37], [-6.49, 4.19, 49.44], [-4.77, 2.72, 47.82], [-7.03, 2.11, 47.81], [-3.92, 4.98, 44.57], [-6.18, 4.36, 44.55], [-4.45, 2.9, 42.94], [-7.12, 2.01, 42.02], [-5.04, 4.67, 40.99], [-7.72, 3.78, 40.07], [-5.99, 2.32, 38.45], [-2.92, 3.48, 38.44], [-5.14, 4.58, 35.2], [-7.4, 3.96, 35.18], [-5.67, 2.49, 33.57], [-3.0, 3.37, 32.66], [-6.26, 4.27, 31.62], [-3.58, 5.13, 30.71], [-7.25, 1.97, 29.05], [-4.15, 3.02, 29.14], [-1.53, 1.9, 53.93], [-10.28, 2.93, 53.93], [-8.57, 1.53, 52.32], [-11.23, 0.65, 51.39], [-9.15, 3.3, 50.37], [0.03, 2.42, 49.44], [-10.1, 0.95, 47.82], [-0.51, 0.34, 47.81], [-9.25, 3.21, 44.57], [0.34, 2.59, 44.55], [-9.78, 1.13, 42.94], [-0.6, 0.24, 42.02], [-10.38, 2.9, 40.99], [-1.2, 2.01, 40.07], [-11.32, 0.55, 38.45], [-8.25, 1.7, 38.44], [-10.47, 2.8, 35.2], [-0.88, 2.18, 35.18], [-11.01, 0.72, 33.57], [-8.34, 1.62, 32.66], [0.25, 2.5, 31.61], [-8.94, 3.38, 30.7], [-0.7, 0.19, 29.07], [-9.48, 1.21, 29.18]], "largest_force_eV_per_A": 0.018}, "notes_on_the_results": {"warnings": ["LaOS's bare levels, and so the dipole, are those of its partly filled plane, and may be far from a real surface's. So may the line-up, where the crystals hardly bond.", "In r²SCAN's narrower gaps the two crystals' bands overlap, so charge that passes between them may make the offsets too small.", "Alone, the slab of LaOS has rearranged, moving an atom of S by 1.2 Å, much as in the joined cell. Its bare levels are that slab's, and the work is measured against it."]}, "run_times": ["structure search with the learned potential PET-MAD and D3 (228 atoms): 382 s on 16 vCPUs (AMD EPYC).", "r²SCAN+rVV10 potentials and edges of a bulk crystal in our DFT code, 2 runs (8 to 12 atoms): 6 to 8 s each on 16 vCPUs (AMD EPYC).", "HSE06 band edges of a bulk crystal in our DFT code, 2 runs (8 to 12 atoms): 12 to 15 s each on 16 vCPUs (AMD EPYC).", "r²SCAN+rVV10 relaxation of a slab in our DFT code, 3 runs (108 to 228 atoms): 124 to 2,716 s each on 16 vCPUs (Intel Xeon).", "r²SCAN+rVV10 single point of a slab in our DFT code (228 atoms): 634 s on 60 vCPUs (AMD EPYC).", "r²SCAN+rVV10 single point of a slab in our DFT code, 2 runs (108 to 120 atoms): 114 to 207 s each on 16 vCPUs (Intel Xeon)."]}